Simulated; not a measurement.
{"formula": "TlCm3O6", "space_group": "Cmc2_1", "property": "effective masses", "method": {"name": "r²SCAN without spin–orbit coupling or phonons, as the bare bands' conductivity masses, averaged over each edge's carriers at 300 K", "program": "The DFT code and BoltzTraP2 26.3.1"}, "notes": ["A carrier's mass is the harmonic mean over directions.", "The distance to the next band is the least at one k-point, among the states within 0.1 eV of the edge.", "The masses are averaged over magnetic domains.", "The moments are held in their order, which a real crystal may have lost at 300 K. Another order, even of nearly the same energy, can halve or double a heavy mass.", "In reality an actinide's 5f bands are much changed by spin–orbit coupling and by correlation, which are left out, so the figures for any edge that is made of them are only a rough guide.", "The remaining notes are on the crystal's structure and ground state.", "Nearly all the compounds of Cm from which the hull is built are copies of like elements' compounds, so a missing competing phase is likelier than usual.", "The ground state's band edges weren't searched for again with spin–orbit coupling, so its gap with that may be too wide. The ground state's two gaps alone don't show whether spin–orbit coupling has inverted the bands.", "With spin–orbit coupling a gap in r²SCAN is usually too narrow, unless the bands are inverted, so it needn't be nearer the real one than the gap without.", "r²SCAN can choose the wrong magnetic order, or give one to a crystal that really has none."], "caution": "Some of these results are doubtful; see the notes after them.", "structure": {"cell": {"a": 9.222, "b": 11.542, "c": 5.774}, "sites": [["Tl", "4a", 0, 0.1808, 0], ["Cm", "4a", 0, 0.3994, 0.4346], ["Cm", "8b", 0.1963, 0.1059, 0.4916], ["O", "4a", 0, 0.0226, 0.2058], ["O", "4a", 0, 0.2213, 0.6464], ["O", "8b", 0.16, 0.4818, 0.713], ["O", "8b", 0.1656, 0.2664, 0.2146]], "relaxed_in": "r²SCAN", "starting_structure": "a guess, made by putting other elements into another crystal's structure, with its cell estimated from like compounds, by learned potentials and a fit to DFT's volumes"}, "values": {"electron_mass_mₑ": 0.45, "electron_masses_by_direction_mₑ": {"along c": 0.34, "along b": 0.52, "along a": 0.55}, "electron_density_of_states_mass_mₑ": 0.44, "effective_density_of_conduction_states_at_300_K_per_cm3": 7.3e+18, "distance_to_the_next_conduction_band_of_its_spin_eV": 0.41, "hole_mass_mₑ": 8.9, "hole_masses_by_direction_mₑ": {"along c": 6.7, "along a": 10, "along b": 11}, "hole_density_of_states_mass_mₑ": 5.3, "effective_density_of_valence_states_at_300_K_per_cm3": 3e+20, "distance_to_the_next_valence_band_of_its_spin_eV": 0.06}, "ground_state": {"method": "r²SCAN", "program": "dft", "energy_above_hull_meV_per_atom": 7, "magnetic_order": "antiferromagnetic"}, "notes_on_the_results": {"notes": ["Spin–orbit coupling, which is left out, takes much of r²SCAN's gap, so the real masses may be far from these, and even several times lighter.", "The gap of these bands, 0.58 eV, is well under HSE06's, 1.85, so their edges may be other states than the real ones, or have other shapes.", "The magnetic cell is twice as large as the crystal's primitive cell. That folds the bands, so the next band can be the same one, brought from another wavevector.", "The remaining notes are on the crystal's structure and ground state.", "At its size, the gap in r²SCAN is typically 20 to 40% too narrow, by our tests, and can be under half the real one."], "on_the_method": {"known_error": "We have no test on magnets or on bands as narrow as its holes', whose masses depend strongly on the functional, and whose real carriers often hop as small polarons."}}, "run_times": {"this_property": ["r²SCAN single point with band energies, 8 runs (40 atoms, 64 k-points, spin-polarised): from 4.2 min (bands at 32 k-points) to 28 min (bands at 160 k-points) on 16 vCPUs, summing to 1.7 h.", "BoltzTraP2, band interpolation and Boltzmann transport (40 atoms, 18 bands, 330 irreducible k-points): 12 s on 4 vCPUs (AMD EPYC).", "Together these used 27 vCPU-hours."]}}